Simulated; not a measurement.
{"series": "MoSSe (S–Mo–Se from the bottom) on MoSSe (Se–Mo–S from the bottom), parallel", "what_changes": "the vertical field", "about": "These values are gathered from the members' own records, and the series may have further members that aren't given here. A pair of members is compared in the methods that have both. The methods disagree on it if two put it in opposite orders, each by more than any stated margin, and it's otherwise too close to tell if one is within that margin. Signs are counted likewise. A percentage is null where the mean size is within the margin. Agreement between methods doesn't show that they're right.", "quantities": [{"quantity": "the gap in the first hollow (AbA BcB), in eV", "methods_and_checks": ["Plane-wave PAW DFT in VASP, for free-standing layers with static nuclei, each in its method's own structure. Any values in HSE06 or the RPA are instead single points on the r²SCAN+rVV10 structures. Each layer's type of structure is assumed, and it may never have been made in that form. A stacking's letters are its planes' sites from the bottom, with capitals for the anions and a space between layers. A step is the electrostatic potential in the vacuum above less that below. The response to a field wasn't checked against measurements. The atoms are held."], "members": [{"member": "−2 V/nm", "r²SCAN+rVV10": 0.967, "LDA": 0.781, "HSE06": 1.359}, {"member": "−1 V/nm", "r²SCAN+rVV10": 1.022, "LDA": 0.782}, {"member": "−0.4 V/nm", "r²SCAN+rVV10": 1.031, "LDA": 0.777}, {"member": "0 V/nm", "r²SCAN+rVV10": 1.01, "LDA": 0.772, "HSE06": 1.417}, {"member": "+0.4 V/nm", "r²SCAN+rVV10": 0.988, "LDA": 0.765}, {"member": "+1 V/nm", "r²SCAN+rVV10": 0.954, "LDA": 0.751}, {"member": "+2 V/nm", "r²SCAN+rVV10": 0.894, "LDA": 0.723, "HSE06": 1.292}], "agreement": {"margin": 0.003, "all methods": {"on_each_member's_sign": {"agree": 7, "disagree": 0}, "on_each_pair's_order": {"agree": 16, "disagree": 4}}, "LDA against r²SCAN+rVV10": {"on_each_member's_sign": {"agree": 7, "disagree": 0}, "on_each_pair's_order": {"agree": 16, "disagree": 4}, "mean_difference": -0.216, "mean_absolute_difference_as_percent_of_the_mean_size": 22.1, "mean_absolute_difference_in_changes_between_members_as_percent_of_their_mean_size": 66.4}, "HSE06 against r²SCAN+rVV10": {"on_each_member's_sign": {"agree": 3, "disagree": 0}, "on_each_pair's_order": {"agree": 3, "disagree": 0}, "mean_difference": 0.399, "mean_absolute_difference_as_percent_of_the_mean_size": 41.7, "mean_absolute_difference_in_changes_between_members_as_percent_of_their_mean_size": 12.9}}}, {"quantity": "the energy of the bridge over the first hollow (AbA BcB), in meV per cell"}]}